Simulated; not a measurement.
{"series": "Wet etching by H₂O₂ with HCl, as an oxidant, with 3 further water molecules: Si–SiH₃, with F or SiH₃ on the centre", "what_changes": "the number of SiH₃ groups on the centre", "about": "These values are gathered from the members' own records, and the series may have further members that aren't given here. A pair of members is compared in the methods that have both. The methods disagree on it if two put it in opposite orders, each by more than any stated margin, and it's otherwise too close to tell if one is within that margin. Signs are counted likewise. A percentage is null where the mean size is within the margin. Agreement between methods doesn't show that they're right.", "quantities": [{"quantity": "the free-energy barrier at 25 °C, in kJ/mol, as the largest rise from the separate reactants, their complex or an intermediate", "methods_and_checks": ["Each cluster is a free molecule, whose name gives the bond that breaks after a dash, or as atoms 1 and 2 of its SMILES, and one step's rate isn't a film's etch rate. The functionals' values are def2-TZVPD single points by PySCF 2.15.1, in SMD water unless another continuum is named, on B3LYP-D4's structures, which a learned potential proposed, and with B3LYP-D4's vibrations. Any CCSD(T) is Psi4 1.11's DLPNO, with MP2's correction to the basis limit and ωB97M-V's solvation. The separate reactants are the cluster alone, and the etchant with its waters, each at 1 mol/L but for water, which is pure. Every method's barrier is along the path whose top is the lowest found by ωB97M-V, though it may start from a minimum beside that path, and every method's highest free energy is on that same path, which needn't be the lowest by the other methods. These calculations missed their check against measurements. ωB97M-V's barriers are 13 kJ/mol (17%) off on average for molecules in water, and order 49 of 53 clearly different pairs rightly, but its differences are about as far off as the measured ones are large. Against films' etch rates it's 27 kJ/mol (30%) off for Si, Ge and their compounds, and 44 (54%) too low for metals' oxides. It orders only 24 of 35 clear pairs of films rightly, and wrongly makes nitride faster than silica in dilute HF, and Ge slower than Si in H₂O₂.", "In our oxidations by peroxides, ωB97M-V is on average 14 kJ/mol (about 12% of the barrier) above CCSD(T) at 100 highest saddles whose O–O is over 1.7 Å, by up to 49, but on average level with it at 292 shorter ones. So a barrier with a long O–O is probably too high, and its choice between two mechanisms with unlike O–O lengths is unreliable.", "The products' complex is the lowest oxidised form that was found, which may lie further steps beyond the last saddle.", "The etchant's parts start together, and the cost of bringing them together from a dilute bath is left out."], "members": [{"member": "SiF₃–SiH₃", "note": "Oxidation in several steps. Its zero leaves out the coming together of Cl⁻, H₃O⁺ and H₂O₂ from a dilute bath, whose free energy is +42 kJ/mol by ωB97M-V at 1 mol/L, from three waters round each.", "ωB97M-V": 64.1, "PBE0-D3(BJ)": 55.9, "r²SCAN-D4": 36.9, "LC-ωPBE-D3(BJ)": 76.2, "CCSD(T)": 67.1, "ωB97M-V in C-PCM": 73.1}, {"member": "Si(SiH₃)F₂–SiH₃", "note": "Oxidation in several steps. Its zero leaves out the coming together of Cl⁻, H₃O⁺ and H₂O₂ from a dilute bath, whose free energy is +42 kJ/mol by ωB97M-V at 1 mol/L, from three waters round each.", "ωB97M-V": 77.0, "PBE0-D3(BJ)": 70.5, "r²SCAN-D4": 42.3, "LC-ωPBE-D3(BJ)": 92.7, "ωB97M-V in C-PCM": 88.0}, {"member": "Si(SiH₃)₂F–SiH₃", "note": "Oxidation in one step. Its zero leaves out the coming together of Cl⁻, H₃O⁺ and H₂O₂ from a dilute bath, whose free energy is +42 kJ/mol by ωB97M-V at 1 mol/L, from three waters round each.", "ωB97M-V": 103.4, "PBE0-D3(BJ)": 98.7, "r²SCAN-D4": 70.0, "LC-ωPBE-D3(BJ)": 121.6, "ωB97M-V in C-PCM": 115.0}, {"member": "Si(SiH₃)₃–SiH₃", "note": "Oxidation in one step. Its zero leaves out the coming together of Cl⁻, H₃O⁺ and H₂O₂ from a dilute bath, whose free energy is +42 kJ/mol by ωB97M-V at 1 mol/L, from three waters round each. Its record lists a doubt.", "ωB97M-V": 127.7, "PBE0-D3(BJ)": 120.5, "LC-ωPBE-D3(BJ)": 144.7, "ωB97M-V in C-PCM": 133.9}]}, {"quantity": "the path's highest free energy above the separate reactants at 25 °C, in kJ/mol", "methods_and_checks": ["Each cluster is a free molecule, whose name gives the bond that breaks after a dash, or as atoms 1 and 2 of its SMILES, and one step's rate isn't a film's etch rate. The functionals' values are def2-TZVPD single points by PySCF 2.15.1, in SMD water unless another continuum is named, on B3LYP-D4's structures, which a learned potential proposed, and with B3LYP-D4's vibrations. Any CCSD(T) is Psi4 1.11's DLPNO, with MP2's correction to the basis limit and ωB97M-V's solvation. The separate reactants are the cluster alone, and the etchant with its waters, each at 1 mol/L but for water, which is pure. Every method's barrier is along the path whose top is the lowest found by ωB97M-V, though it may start from a minimum beside that path, and every method's highest free energy is on that same path, which needn't be the lowest by the other methods. These calculations missed their check against measurements. ωB97M-V's barriers are 13 kJ/mol (17%) off on average for molecules in water, and order 49 of 53 clearly different pairs rightly, but its differences are about as far off as the measured ones are large. Against films' etch rates it's 27 kJ/mol (30%) off for Si, Ge and their compounds, and 44 (54%) too low for metals' oxides. It orders only 24 of 35 clear pairs of films rightly, and wrongly makes nitride faster than silica in dilute HF, and Ge slower than Si in H₂O₂.", "In our oxidations by peroxides, ωB97M-V is on average 14 kJ/mol (about 12% of the barrier) above CCSD(T) at 100 highest saddles whose O–O is over 1.7 Å, by up to 49, but on average level with it at 292 shorter ones. So a barrier with a long O–O is probably too high, and its choice between two mechanisms with unlike O–O lengths is unreliable.", "The products' complex is the lowest oxidised form that was found, which may lie further steps beyond the last saddle.", "The etchant's parts start together, and the cost of bringing them together from a dilute bath is left out."], "members": [{"member": "SiF₃–SiH₃", "ωB97M-V": 64.1, "PBE0-D3(BJ)": 55.9, "r²SCAN-D4": 36.9, "LC-ωPBE-D3(BJ)": 76.2, "CCSD(T)": 67.1, "ωB97M-V in C-PCM": 73.1}, {"member": "Si(SiH₃)F₂–SiH₃", "ωB97M-V": 77.0, "PBE0-D3(BJ)": 70.5, "r²SCAN-D4": 42.3, "LC-ωPBE-D3(BJ)": 92.7, "ωB97M-V in C-PCM": 88.0}, {"member": "Si(SiH₃)₂F–SiH₃", "ωB97M-V": 103.4, "PBE0-D3(BJ)": 98.7, "r²SCAN-D4": 70.0, "LC-ωPBE-D3(BJ)": 121.6, "ωB97M-V in C-PCM": 115.0}, {"member": "Si(SiH₃)₃–SiH₃", "ωB97M-V": 127.7, "PBE0-D3(BJ)": 120.5, "LC-ωPBE-D3(BJ)": 144.7, "ωB97M-V in C-PCM": 133.9}]}]}